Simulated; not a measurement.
{"series": "Wet etching by H₂O₂ with HF, as an oxidant, with 3 further water molecules: Si–H, with F or SiH₃ on the centre", "what_changes": "the number of SiH₃ groups on the centre", "about": "These values are gathered from the members' own records, and the series may have further members that aren't given here. A pair of members is compared in the methods that have both. The methods disagree on it if two put it in opposite orders, each by more than any stated margin, and it's otherwise too close to tell if one is within that margin. Signs are counted likewise. A percentage is null where the mean size is within the margin. Agreement between methods doesn't show that they're right.", "quantities": [{"quantity": "the free-energy barrier at 25 °C, in kJ/mol, as the largest rise from the separate reactants, their complex or an intermediate", "methods_and_checks": ["Each cluster is a free molecule, whose name gives the bond that breaks after a dash, or as atoms 1 and 2 of its SMILES, and one step's rate isn't a film's etch rate. The functionals' values are def2-TZVPD single points by PySCF 2.15.1, in SMD water unless another continuum is named, on B3LYP-D4's structures, which a learned potential proposed, and with B3LYP-D4's vibrations. Any CCSD(T) is Psi4 1.11's DLPNO, with MP2's correction to the basis limit and ωB97M-V's solvation. The separate reactants are the cluster alone, and the etchant with its waters, each at 1 mol/L but for water, which is pure. Every method's barrier is along the path whose top is the lowest found by ωB97M-V, though it may start from a minimum beside that path, and every method's highest free energy is on that same path, which needn't be the lowest by the other methods. These calculations missed their check against measurements. ωB97M-V's barriers are 13 kJ/mol (17%) off on average for molecules in water, and order 49 of 53 clearly different pairs rightly, but its differences are about as far off as the measured ones are large. Against films' etch rates it's 27 kJ/mol (30%) off for Si, Ge and their compounds, and 44 (54%) too low for metals' oxides. It orders only 24 of 35 clear pairs of films rightly, and wrongly makes nitride faster than silica in dilute HF, and Ge slower than Si in H₂O₂.", "In our oxidations by peroxides, ωB97M-V is on average 14 kJ/mol (about 12% of the barrier) above CCSD(T) at 100 highest saddles whose O–O is over 1.7 Å, by up to 49, but on average level with it at 292 shorter ones. So a barrier with a long O–O is probably too high, and its choice between two mechanisms with unlike O–O lengths is unreliable.", "The products' complex is the lowest oxidised form that was found, which may lie further steps beyond the last saddle.", "The etchant's parts start together, and the cost of bringing them together from a dilute bath is left out."], "members": [{"member": "SiF₃–H", "note": "Oxidation in several steps. Its zero leaves out the coming together of HF and H₂O₂ from a dilute bath, whose free energy is +10 kJ/mol by ωB97M-V at 1 mol/L, from three waters round each.", "ωB97M-V": 80.2, "PBE0-D3(BJ)": 62.8, "r²SCAN-D4": 33.2, "LC-ωPBE-D3(BJ)": 96.5, "CCSD(T)": 81.5, "ωB97M-V in C-PCM": 85.3}, {"member": "Si(SiH₃)F₂–H", "note": "Oxidation in several steps. Its zero leaves out the coming together of HF and H₂O₂ from a dilute bath, whose free energy is +10 kJ/mol by ωB97M-V at 1 mol/L, from three waters round each.", "ωB97M-V": 84.9, "PBE0-D3(BJ)": 70.2, "r²SCAN-D4": 39.3, "LC-ωPBE-D3(BJ)": 95.9, "CCSD(T)": 87.3, "ωB97M-V in C-PCM": 92.0}, {"member": "Si(SiH₃)₂F–H", "note": "Oxidation in one step. Its zero leaves out the coming together of HF and H₂O₂ from a dilute bath, whose free energy is +10 kJ/mol by ωB97M-V at 1 mol/L, from three waters round each.", "ωB97M-V": 103.2, "PBE0-D3(BJ)": 90.9, "r²SCAN-D4": 62.1, "LC-ωPBE-D3(BJ)": 120.5, "CCSD(T)": 107.0, "ωB97M-V in C-PCM": 109.3}, {"member": "Si(SiH₃)₃–H", "note": "Oxidation in one step. Its zero leaves out the coming together of HF and H₂O₂ from a dilute bath, whose free energy is +10 kJ/mol by ωB97M-V at 1 mol/L, from three waters round each. Its record lists a doubt.", "ωB97M-V": 146.0, "PBE0-D3(BJ)": 131.3, "LC-ωPBE-D3(BJ)": 164.2, "ωB97M-V in C-PCM": 152.8}]}, {"quantity": "the path's highest free energy above the separate reactants at 25 °C, in kJ/mol", "methods_and_checks": ["Each cluster is a free molecule, whose name gives the bond that breaks after a dash, or as atoms 1 and 2 of its SMILES, and one step's rate isn't a film's etch rate. The functionals' values are def2-TZVPD single points by PySCF 2.15.1, in SMD water unless another continuum is named, on B3LYP-D4's structures, which a learned potential proposed, and with B3LYP-D4's vibrations. Any CCSD(T) is Psi4 1.11's DLPNO, with MP2's correction to the basis limit and ωB97M-V's solvation. The separate reactants are the cluster alone, and the etchant with its waters, each at 1 mol/L but for water, which is pure. Every method's barrier is along the path whose top is the lowest found by ωB97M-V, though it may start from a minimum beside that path, and every method's highest free energy is on that same path, which needn't be the lowest by the other methods. These calculations missed their check against measurements. ωB97M-V's barriers are 13 kJ/mol (17%) off on average for molecules in water, and order 49 of 53 clearly different pairs rightly, but its differences are about as far off as the measured ones are large. Against films' etch rates it's 27 kJ/mol (30%) off for Si, Ge and their compounds, and 44 (54%) too low for metals' oxides. It orders only 24 of 35 clear pairs of films rightly, and wrongly makes nitride faster than silica in dilute HF, and Ge slower than Si in H₂O₂.", "In our oxidations by peroxides, ωB97M-V is on average 14 kJ/mol (about 12% of the barrier) above CCSD(T) at 100 highest saddles whose O–O is over 1.7 Å, by up to 49, but on average level with it at 292 shorter ones. So a barrier with a long O–O is probably too high, and its choice between two mechanisms with unlike O–O lengths is unreliable.", "The products' complex is the lowest oxidised form that was found, which may lie further steps beyond the last saddle.", "The etchant's parts start together, and the cost of bringing them together from a dilute bath is left out."], "members": [{"member": "SiF₃–H", "ωB97M-V": 80.2, "PBE0-D3(BJ)": 62.8, "r²SCAN-D4": 31.8, "LC-ωPBE-D3(BJ)": 96.5, "CCSD(T)": 81.5, "ωB97M-V in C-PCM": 85.3}, {"member": "Si(SiH₃)F₂–H", "ωB97M-V": 84.9, "PBE0-D3(BJ)": 70.2, "r²SCAN-D4": 39.3, "LC-ωPBE-D3(BJ)": 95.9, "CCSD(T)": 87.3, "ωB97M-V in C-PCM": 92.0}, {"member": "Si(SiH₃)₂F–H", "ωB97M-V": 103.2, "PBE0-D3(BJ)": 90.9, "r²SCAN-D4": 62.1, "LC-ωPBE-D3(BJ)": 120.5, "CCSD(T)": 107.0, "ωB97M-V in C-PCM": 109.3}, {"member": "Si(SiH₃)₃–H", "ωB97M-V": 146.0, "PBE0-D3(BJ)": 131.3, "LC-ωPBE-D3(BJ)": 164.2, "ωB97M-V in C-PCM": 152.8}]}]}